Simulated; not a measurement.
{"what": "One Xe atom of 25 eV hits Si(100)-(2×1), with one Cl on each dimer atom, along the normal, as an ion from a plasma would", "aimed_at": "point 1 of an evenly scattered sequence", "series": "Other records change one of the energy, the projectile, the angle, the aim and the surface.", "method": "Born–Oppenheimer dynamics on r²SCAN forces from plane-wave PAW DFT in VASP, at a cutoff of 400 eV, with the PAW files Si_GW, H_GW, Cl_h and Xe_GW, the Γ point, Gaussian smearing of 0.08 eV and no dipole correction. Our script moved the atoms by velocity Verlet, with a varying time step. The slab was relaxed in r²SCAN, to forces of 0.03 eV/Å, and starts at rest, with no thermal or zero-point motion. The Xe arrives as a neutral atom with 25 eV far from the surface, and stands for an ion that has been neutralised on its way in. The atoms at the slab's back are on weak springs, with friction and a mass of at least 16 daltons, so that they take up the shock as a deep solid would. Atoms over 6.1 Å to the side of the first contact have a weaker friction, which takes up what would have spread sideways, unless the projectile has touched them or they're off their sites. Spin-polarised states are tried as atoms come loose. They're also tried every 70 steps while a bond is broken. If a trial's state is lower, and the atom or group that gains the moment is loose, that gets the difference back as motion, having been pulled back by too high a state. Otherwise the difference is lost. Whatever comes clear of the slab is taken out of the cell, and its energy is corrected for the rest of its way by calculating it and the slab apart. The run ends 60 fs after the last atom had 1 eV or was on its way out, or at a limit of time or steps. It goes on for up to 510 fs after the hardest collision while a halogen, or a projectile heavier than He, is driven in and most of the energy is potential, since it may then rebound. If a bond has changed, an atom other than H is over 2 Å from its place, or the slab has gained or lost an atom, it's then relaxed with its back held, which is a sudden quench.", "surface": "The slab was cut from the bulk crystal, with 7 atomic layers and an H-capped back. The lowest 2 layers and their H are held. For this impact it was repeated sideways, to 2 times the area and thickened by 2.7 Å of its crystal. The cell is Si₁₄₄Cl₁₆H₃₂, over 236 Å², and 13.6 Å thick. Here only 64 atoms count as its back, and the rest are free.", "known_errors": "This is one trajectory, and no yield or mean. The first collision changes smoothly with the aim and the energy, but what leaves and what damage stays can change wholly with a shift of a few tenths of an Å, as a real surface's vibrations would bring. The surface is undamaged, where one under a plasma is soon disordered. The electrons stay in their ground state, so an ion's neutralisation energy and any heating of the electrons are left out. Along the part of its path that lies no more than 1 Å outside the slab, Lindhard and Scharff's formula puts the projectile's loss to them at 1.6 eV (6% of its energy), which is only a rough guide for so slow an atom. The usual cells' sizes and frictions were tested with the learned potential NEP89 and a ZBL repulsion, on 780 impacts of Ar at 25 to 75 eV on 13 surfaces, against cells of about 800 to 1,500 atoms, which for the amorphous ones were wider but no deeper. The projectile's fate was the same in 97%, and the energy that it kept differed by a mean 0.4% of the impact's. Where either cell lost an atom off its top, both lost as many in about 70%. The counts of broken bonds differed by 28% of their mean. This sort of impact hasn't been checked against measurements.", "depths": "Depths count down from the host's top, which is the highest atom of its own elements in the slab at rest, outside any loose molecule, and are negative above that. Bonds are judged by distance.", "first_atoms_near_the_line_of_flight_in_r²SCAN": [{"atom": "Si", "depth_Å": 1.21, "off_the_line_by_Å": 1.91, "bonded_to": "4 Si", "its_shortest_bond_Å": 2.35}, {"atom": "Si", "depth_Å": 2.45, "off_the_line_by_Å": 0.14, "bonded_to": "4 Si", "its_shortest_bond_Å": 2.37}, {"atom": "Si", "depth_Å": 3.84, "off_the_line_by_Å": 1.84, "bonded_to": "4 Si", "its_shortest_bond_Å": 2.37}, {"atom": "Si", "depth_Å": 6.65, "off_the_line_by_Å": 1.81, "bonded_to": "4 Si", "its_shortest_bond_Å": 2.34}], "outcome_in_r²SCAN": "The Xe hasn't left by the end, when it's 2.9 Å beneath the host's top, with 0.1 eV of kinetic energy. Once relaxed it lies 0.7 Å beneath the host's top, 2.70 Å from the nearest Si. Nothing leaves within 607 fs. Once relaxed, atoms of the slab that have moved by over 1 Å: 1 Si (it began 2.5 Å beneath the host's top). The furthest move is 2.07 Å. Bonds between its remaining atoms that are broken: 2 Si–Si. New ones: 1 Si–Si (2.77 Å).", "the_trajectory_in_r²SCAN": {"fs": 607, "steps": 214, "the_projectile's_greatest_depth_Å": 3.53, "its_closest_approaches_Å": {"Cl": 2.76, "Si": 2.2}, "falls_to_a_lower_electronic_state": ["0.09 eV at 178 fs", "0.01 eV at 391 fs"], "greatest_kinetic_energy_of_one_of_the_slab's_atoms_eV": {"Si": {"in_the_trajectory": 4.1, "from_a_head-on_collision_of_two_free_atoms": 14.52}, "Cl": {"in_the_trajectory": 0.76, "from_a_head-on_collision_of_two_free_atoms": 16.74}}, "where_the_energy_is_at_the_end_eV": {"the_motion_of_all_that_left": 0.0, "the_motion_of_all_that_stayed": 4.45, "potential_energy": 13.56, "taken_up_by_friction": 6.88, "lost_in_changes_of_electronic_state": 0.1, "lost_by_the_total's_error": 0.01}, "some_steps": {"columns": ["fs", "the projectile's depth, Å", "its kinetic energy, eV", "its nearest atom, Å", "the slab's kinetic energy, eV", "the potential energy, eV"], "rows": [[1.3, -5.06, 25.04, "Cl 4.06", 0.0, -0.04], [11.6, -4.44, 24.97, "Cl 3.60", 0.0, 0.03], [22.3, -3.79, 24.53, "Cl 3.19", 0.01, 0.46], [33.2, -3.14, 23.32, "Cl 2.89", 0.07, 1.59], [44.5, -2.49, 21.68, "Cl 2.76", 0.47, 2.83], [56.1, -1.84, 20.94, "Cl 2.87", 1.45, 2.59], [67.8, -1.2, 20.91, "Si 3.10", 2.25, 1.79], [79.7, -0.55, 19.34, "Si 2.66", 2.21, 3.41], [95.3, 0.22, 12.72, "Si 2.38", 2.88, 9.37], [134.3, 1.44, 4.03, "Si 2.51", 7.8, 13.12], [282.7, 3.52, 0.06, "Si 2.49", 5.62, 17.12], [408.7, 3.26, 0.12, "Si 2.72", 5.05, 15.5], [576.7, 2.99, 0.11, "Si 2.87", 4.22, 14.04]]}}, "the_hardest_collision": {"about": "The step with the greatest force on the projectile, before anything had left. Its potential energy counts from the slab at rest and the projectile far away, and is a single point in each method on r²SCAN's structures. ", "fs": 95.3, "depth_Å": 0.22, "nearest_atom": "Si", "distance_Å": 2.38, "r²SCAN_force_eV_per_Å": 11.9, "the_projectile's_kinetic_energy_eV": 12.72, "potential_energy_eV": {"r²SCAN": 9.38, "r²SCAN+rVV10": 9.01, "PBEsol": 8.13, "RPBE": 10.03}, "the_methods'_spread": "1.90 eV, which is 8% of the impact's energy"}, "afterwards": {"about": "The slab was relaxed in r²SCAN to forces of 0.04 eV/Å, which can leave a few tenths of an eV of strain. The lasting energy is that of this slab over the untouched slab's and the free projectile's. The other methods' are single points on r²SCAN's structures. One k-point couples the damage to its periodic images, so each method's value includes +0.77 eV, by which a shifted 2×2 mesh changes r²SCAN's on the same structures.", "lasting_energy_eV (negative is downhill)": {"r²SCAN": 8.04, "r²SCAN+rVV10": 7.72, "PBEsol": 6.75, "RPBE": 8.19}, "methods_on_its_sign": "they agree", "starting_places_with_no_like_atom_within_1_Å": "1 Si", "the_projectile's_place": "-0.11 -0.01 -0.74", "the_furthest_moves_of_over_1_Å": ["Si from -0.14 0.01 -2.45 to -0.13 0.01 -4.52"]}, "starting_structure": {"about": "36 atoms at and beneath the first contact, relaxed in r²SCAN. All places are in Cartesian Å, with x and y from the aim, and z from the host's top. The line of flight crosses x = y = 0 at z = 3.93.", "cell": [[10.872, 10.872, 0.0], [-10.872, 10.872, 0.0], [0.0, 0.0, 27.6]], "r²SCAN_gap_on_these_k-points_eV": 1.22, "atoms": ["Cl -0.15 2.74 1.94", "Cl -2.87 0.03 1.94", "Cl 2.59 0.01 1.93", "Cl -0.13 -2.71 1.93", "Si -0.64 3.23 0.00", "Si -3.36 0.52 0.00", "Si 4.79 -2.20 0.00", "Si 2.08 -4.92 0.00", "Si 3.08 -0.49 0.00", "Si 0.37 -3.21 0.00", "Si -2.35 4.94 0.00", "Si -5.07 2.23 0.00", "Si -1.56 1.44 -1.21", "Si 1.16 4.16 -1.21", "Si -4.28 -1.28 -1.21", "Si 3.87 -4.00 -1.21", "Si 1.29 -1.41 -1.21", "Si 4.01 1.30 -1.21", "Si -1.43 -4.13 -1.21", "Si -4.15 4.02 -1.21", "Si -0.14 0.01 -2.45", "Si 2.58 2.73 -2.45", "Si -2.86 -2.70 -2.45", "Si 2.58 -2.71 -2.69", "Si -2.85 2.73 -2.69", "Si 5.30 0.01 -2.69", "Si 1.22 1.37 -3.84", "Si -1.49 -1.35 -3.84", "Si 3.94 -1.35 -4.02", "Si 1.23 -4.07 -4.02", "Si -1.49 4.08 -4.02", "Si -4.21 1.37 -4.02", "Si 2.56 0.04 -5.29", "Si -0.16 -2.68 -5.29", "Si -0.10 2.70 -5.29", "Si -2.82 -0.02 -5.29"]}, "run_times": ["r²SCAN relaxation in VASP (192 atoms): 1,309 s on 32 vCPUs (AMD EPYC).", "single points of a free atom or molecule in VASP, in several spin states (r²SCAN) (1 atoms): 139 s on 16 vCPUs (AMD EPYC).", "a leg of a r²SCAN trajectory in VASP, 6 runs (193 atoms): 1,723 to 7,530 s each on 32 vCPUs (AMD EPYC).", "single points in VASP (r²SCAN, r²SCAN+rVV10, PBEsol, RPBE), 3 runs (192 to 193 atoms): 516 to 635 s each on 32 vCPUs (AMD EPYC).", "single points of a free atom or molecule in VASP, in several spin states (r²SCAN, r²SCAN+rVV10, PBEsol, RPBE) (1 atoms): 111 s on 16 vCPUs (AMD EPYC).", "r²SCAN relaxation in VASP, after an impact (193 atoms): 10,049 s on 32 vCPUs (AMD EPYC).", "single point in VASP (r²SCAN), 2 runs (192 to 193 atoms): 793 to 911 s each on 32 vCPUs (Intel Xeon).", "r²SCAN single point in VASP, with Bader's charges by critic2 (192 atoms): 836 s on 32 vCPUs (Intel Xeon)."]}